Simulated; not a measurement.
{"material": "I4/m Ta₄N₅(100) on Pbcn CaB₂O₄(101)", "family": "metals on semiconductors and insulators", "design": {"substrate": "CaB2O4", "film": "Ta4N5", "fit": 1}, "method": "One abrupt interface between two stoichiometric slabs in vacuum, at 0 K, with the film strained to the substrate. Indices are on the axes of each space group's standard setting. Each crystal was relaxed beforehand in r²SCAN+rVV10 in VASP. The learned potential PET-MAD ranked its faces and endings, and with D3 chose the arrangement, and but for magnetic metals and some other magnets set the film's thinning and inner displacements and each slab's far face, which DFT holds as they are. r²SCAN+rVV10 in our DFT code (PAW, 480 eV, dipole correction) relaxed up to 6 Å on each side of the interface, and the same atoms of each slab alone, for up to three pairs of endings. The values are those of the pair with the highest work of separation less the cost of its two cuts, which is the potential's less what the bare slabs gain in DFT. Band edges are those of the unstrained bulk crystals in HSE06, plus any spin–orbit shift from r²SCAN in VASP, lined up by the atoms' potentials in each slab's middle, and followed to the interface along any field there.", "check_against_measurements": {"summary": "The barriers were compared with published measurements on 249 pairs, whatever face was measured and with a pair's two barriers related by its measured gap, and were 0.45 eV off for electrons and 0.53 for holes (root mean square), with the largest misses on wide gaps. Their differences between two substrates under one metal beat predicting none, though for electrons only narrowly without the gaps of over 5 eV, but those between two metals on one substrate didn't: they were 0.44 eV off against 0.38, though 70% of those measured at 0.2 eV or more had the right sign. The works were compared with those of 62 pairs, mostly from liquid drops on ceramics or glass and then raised by 28% (the median by which the solid metals' calculated surface energies exceed their liquids' measured surface tensions), and were 0.76 J/m² too high on average, most of all on nitrides, SiC and diamond, and their differences were worse than predicting none (1.04 against 0.54 J/m²). The dipole is unchecked. Where two metals' barriers were calculated to differ by 0.65 eV or more, the measured difference was typically a third of that, so a ranking of metals is the calculation's, and may not hold in real contacts. The 25 electron barriers that were calculated at 0.6 eV or less, with 1.5 eV or more for holes, were 0.5 eV too low on average. About a fifth of the library was added after this comparison: most of its magnets, ordered alloys and semimetals, every crystal of over 24 atoms, and those with Pr, Nd or a noble gas. Eleven electron barriers with those metals, seven of them Cr's, were then 0.77 eV off, or 0.43 without Cr on BN, which was 2.2 eV too low. Three more were stopped unfinished.", "properties": {"electron barrier": {"bar": "missed, with an error in a change of substrate of 0.63 eV, against a bar of 0.40 and 1.31 for predicting no change", "least_change_taken_as_resolved": "0.65 eV"}, "hole barrier": {"bar": "missed, with an error in a change of substrate of 0.80 eV, against a bar of 0.40 and 1.71 for predicting no change", "least_change_taken_as_resolved": "0.8 eV"}}, "failed": {"a barrier's change between two metals on one substrate": "an error of 0.44 eV, against a bar of 0.40 and 0.38 for predicting no change", "work of separation": "an error in a change of 1.04 J/m², against a bar of 0.45 and 0.54 for predicting no change"}}, "known_limit": "Against measurements of liquid metals on crystals with a gap, this method's works of separation did worse than predicting no change. They are those of ideal, clean faces, and can be many times the measured ones, above all on diamond, SiC and nitrides.", "warnings": ["Only those faces of CaB₂O₄ that have small cells were tried, so it may have one of lower energy.", "Nothing tests how far the two crystals would react in time, or whether this interface could be grown. Other faces, endings or oxygen contents can give very different values."], "caution": "Some of these results are doubtful; see the notes after them.", "substrate": {"formula": "CaB2O4", "space_group": "Pbcn", "lattice_lengths_A": [11.622, 4.276, 6.104], "face": "(101)", "cells_in_the_ending": 1, "outer_planes_before_relaxing": "O, BO at 0.4 Å, BO₂ at 0.9 Å, Ca₂ at 1.4 Å (the cut goes through a plane of BO₂, and leaves it partly filled, with BO)", "on_the_relaxed_bare_face": "each element's outermost atom lies at a depth of 0.0 Å for O, 0.3 Å for B and 1.4 Å for Ca", "hse06_gap_eV": 7.22, "r2scan_rvv10_gap_without_spin_orbit_coupling_eV": 5.96, "spin_orbit_coupling_included": false, "bare_ionisation_energy_eV": 8.23, "bare_electron_affinity_eV": 1.01}, "film": {"formula": "Ta4N5", "space_group": "I4/m", "lattice_lengths_A": [6.849, 6.849, 4.263], "face": "(100)", "cells_in_the_ending": 1, "outer_planes_before_relaxing": "N, TaN at 0.7 Å, TaN at 1.4 Å, TaN at 2.0 Å", "on_the_relaxed_bare_face": "each element's outermost atom lies at a depth of 0.0 Å for N and 0.6 Å for Ta", "note": "The lattice lengths are the unstrained crystal's, and the bare levels the strained film's.", "bare_work_function_eV": 4.34}, "fit": "2 cells of Ta₄N₅(100) on 1 of CaB₂O₄(101), with [001] along [010], in 56.1 Å² and 170 atoms; the film is strained by +0.3% and −4.2% in the plane and +1.8% along its normal", "values": {"electron_barrier_eV": 2.82, "hole_barrier_eV": 4.4, "work_of_separation_J_per_m2": 1.22, "shortest_distance_across_A": 2.05, "interface_dipole_eV": 0.5}, "standard_errors": {}, "definitions": {"electron_barrier_eV": "The substrate's conduction edge less the Fermi level.", "hole_barrier_eV": "The Fermi level less the substrate's valence edge.", "work_of_separation_J_per_m2": "The energy to part the interface into two relaxed slabs, with the film still strained.", "shortest_distance_across_A": "The shortest distance between an atom of the substrate and one of the film.", "interface_dipole_eV": "How far joining raises the film's levels against the substrate's, from where a common vacuum level puts them."}, "search": ["the learned potential PET-MAD, with D3's dispersion, relaxed 32 placings of 2 pairs of endings, and has a work of separation of 1.36 J/m² for this one", "CaB₂O₄ ends, before relaxing and in one cell of its face, in O, BO at 0.4 Å, BO₂ at 0.9 Å, Ca₂ at 1.4 Å (the cut goes through a plane of BO₂, and leaves it partly filled, with BO)", "Ta₄N₅ ends, before relaxing and in one cell of its face, in N, TaN at 0.7 Å, TaN at 1.4 Å, TaN at 2.0 Å"], "other_endings": ["in the same DFT with Ta₄N₅ ending in TaN, TaN at 0.8 Å, TaN at 1.4 Å, TaN at 2.1 Å, which ranks 0.14 J/m² behind: electron barrier 1.84 eV, hole barrier 5.38 eV, dipole +0.48 eV and work of separation 1.14 J/m², with a bare work function of 3.32 eV for Ta₄N₅ and Ta–O nearest across (its joined cell's furthest atom, of O, moved 0.56 Å)"], "bonding": "shortest distance across 2.05 Å (Ta–O, the film's atom first); contacts within 1.17 times their covalent radii and 0.7 Å of both atoms' shortest: Ta–O 3.6 per nm² at 2.05–2.40 Å, N–Ca 3.6 per nm² at 2.49–2.58 Å", "structure": {"cell_A": [[4.276, 0.0, 0.0], [0.0, 13.127, 0.0], [0.0, 0.0, 48.0]], "symbols": "O O B O O B Ca Ca B O O B O O O O B O O B Ca Ca B O O B O O O O B O O B Ca Ca B O O B O O O O B O O B Ca Ca B O O B O O O O B O O B Ca Ca B O O B O O O O B O O B Ca Ca B O O B O O O O B O O B Ca Ca B O O B O O N Ta N Ta Ta N Ta N N N Ta N Ta Ta N Ta N N N Ta N Ta Ta N Ta N N N Ta N Ta Ta N Ta N N N Ta N Ta Ta N Ta N N N Ta N Ta Ta N Ta N N N Ta N Ta Ta N Ta N N N Ta N Ta Ta N Ta N N", "substrate_atoms": 98, "positions_from_the_learned_potential_A": [[1.17, 4.68, 7.68], [3.66, 6.22, 7.39], [0.72, 5.92, 7.6], [1.52, 7.07, 7.82], [3.32, 10.49, 8.46], [2.88, 7.03, 8.15], [0.98, 9.24, 8.77], [1.18, 2.99, 8.95], [2.9, 11.54, 9.1], [3.29, 7.84, 9.15], [1.51, 11.69, 9.31], [0.76, 12.79, 9.63], [3.65, 12.58, 9.7], [3.22, 3.16, 9.99], [1.2, 0.9, 9.91], [0.71, 4.46, 10.68], [3.61, 4.31, 10.56], [2.85, 5.35, 11.02], [0.98, 9.19, 11.06], [1.47, 5.5, 11.2], [3.3, 7.85, 11.4], [3.1, 1.23, 11.38], [1.42, 10.18, 11.81], [1.03, 6.56, 11.83], [2.8, 10.27, 12.03], [3.56, 11.36, 12.42], [0.66, 11.15, 12.47], [1.15, 1.69, 12.7], [3.12, 12.55, 12.8], [3.61, 3.09, 13.1], [0.72, 2.87, 13.13], [1.47, 3.96, 13.56], [3.29, 7.72, 13.75], [2.85, 4.06, 13.76], [0.98, 6.39, 14.13], [1.16, 12.95, 14.13], [2.85, 8.72, 14.5], [3.29, 5.05, 14.51], [1.47, 8.81, 14.7], [0.72, 9.9, 15.12], [3.61, 9.68, 15.15], [3.13, 0.26, 15.44], [1.15, 11.09, 15.52], [0.67, 1.67, 15.8], [3.56, 1.45, 15.83], [2.81, 2.54, 16.26], [0.99, 6.3, 16.45], [1.42, 2.64, 16.46], [3.3, 4.97, 16.83], [3.11, 11.53, 16.83], [1.42, 7.3, 17.2], [0.99, 3.64, 17.21], [2.81, 7.39, 17.4], [3.56, 8.48, 17.82], [0.67, 8.27, 17.86], [1.15, 11.97, 18.14], [3.13, 9.67, 18.22], [3.61, 0.25, 18.5], [0.72, 0.03, 18.54], [1.47, 1.12, 18.96], [3.29, 4.88, 19.15], [2.85, 1.22, 19.16], [0.98, 3.55, 19.53], [1.16, 10.11, 19.53], [2.85, 5.88, 19.9], [3.29, 2.22, 19.91], [1.47, 5.97, 20.1], [0.72, 7.06, 20.52], [3.61, 6.85, 20.56], [3.12, 10.51, 20.9], [1.15, 8.24, 20.96], [0.67, 11.92, 21.21], [3.57, 11.71, 21.24], [2.81, 12.81, 21.6], [1.0, 3.46, 21.85], [1.43, 12.9, 21.83], [3.31, 2.09, 22.19], [3.08, 8.67, 22.25], [1.43, 4.48, 22.56], [1.01, 0.76, 22.59], [2.81, 4.62, 22.76], [3.56, 5.65, 23.26], [0.67, 5.48, 23.18], [1.06, 9.02, 23.64], [3.16, 6.78, 23.86], [3.5, 10.38, 24.06], [0.6, 10.19, 24.09], [1.35, 11.24, 24.59], [3.47, 2.11, 24.43], [2.75, 11.44, 24.58], [0.92, 0.57, 24.89], [1.11, 7.15, 24.87], [2.94, 2.81, 25.38], [3.16, 12.61, 25.01], [1.55, 2.91, 25.47], [0.74, 3.86, 25.98], [3.7, 3.49, 26.37], [1.13, 5.15, 26.06], [3.45, 2.94, 40.61], [1.31, 2.92, 40.34], [1.31, 4.91, 40.01], [3.45, 4.83, 39.63], [1.31, 6.75, 39.06], [3.45, 6.86, 39.19], [3.45, 2.29, 38.49], [1.31, 2.35, 38.39], [3.44, 4.24, 37.75], [1.31, 6.24, 37.09], [3.45, 6.17, 36.98], [3.45, 1.65, 36.37], [1.31, 1.73, 36.29], [3.44, 3.66, 35.74], [1.31, 3.71, 35.54], [1.31, 5.79, 35.02], [3.45, 5.69, 34.85], [1.31, 1.08, 34.24], [3.45, 3.03, 33.65], [1.31, 2.94, 33.47], [1.31, 5.01, 32.95], [3.45, 5.04, 32.7], [1.31, 6.98, 32.17], [3.45, 7.07, 32.2], [3.45, 2.51, 31.52], [1.31, 2.41, 31.38], [3.45, 4.39, 30.71], [1.3, 6.44, 30.03], [3.43, 6.35, 30.07], [3.45, 1.81, 29.42], [1.31, 1.88, 29.04], [3.44, 3.82, 28.78], [1.31, 3.81, 28.53], [1.3, 5.77, 27.96], [3.42, 5.77, 28.03], [1.28, 1.01, 27.4], [3.45, 9.5, 40.61], [1.31, 9.48, 40.34], [1.31, 11.47, 40.01], [3.45, 11.39, 39.63], [1.31, 0.19, 39.06], [3.45, 0.3, 39.19], [3.45, 8.85, 38.49], [1.31, 8.91, 38.39], [3.44, 10.8, 37.75], [1.31, 12.8, 37.09], [3.45, 12.74, 36.98], [3.45, 8.21, 36.37], [1.31, 8.29, 36.29], [3.44, 10.23, 35.74], [1.31, 10.27, 35.54], [1.31, 12.35, 35.02], [3.45, 12.26, 34.85], [1.31, 7.65, 34.24], [3.45, 9.6, 33.65], [1.31, 9.51, 33.47], [1.31, 11.57, 32.95], [3.45, 11.61, 32.73], [1.31, 0.43, 32.21], [3.45, 0.52, 32.19], [3.45, 9.04, 31.55], [1.31, 8.98, 31.4], [3.45, 10.96, 30.75], [1.32, 13.01, 30.06], [3.46, 12.93, 30.08], [3.44, 8.36, 29.43], [1.3, 8.41, 29.0], [3.46, 10.37, 28.91], [1.33, 10.34, 28.46], [1.34, 12.32, 28.16], [3.47, 12.24, 28.03], [1.29, 7.68, 27.3]], "relaxed_positions_A": [[1.17, 4.68, 7.68], [3.66, 6.22, 7.39], [0.72, 5.92, 7.6], [1.52, 7.07, 7.82], [3.32, 10.49, 8.46], [2.88, 7.03, 8.15], [0.98, 9.24, 8.77], [1.18, 2.99, 8.95], [2.9, 11.54, 9.1], [3.29, 7.84, 9.15], [1.51, 11.69, 9.31], [0.76, 12.79, 9.63], [3.65, 12.58, 9.7], [3.22, 3.16, 9.99], [1.2, 0.9, 9.91], [0.71, 4.46, 10.68], [3.61, 4.31, 10.56], [2.85, 5.35, 11.02], [0.98, 9.19, 11.06], [1.47, 5.5, 11.2], [3.3, 7.85, 11.4], [3.1, 1.23, 11.38], [1.42, 10.18, 11.81], [1.03, 6.56, 11.83], [2.8, 10.27, 12.03], [3.56, 11.36, 12.42], [0.66, 11.15, 12.47], [1.15, 1.69, 12.7], [3.12, 12.55, 12.8], [3.61, 3.09, 13.1], [0.72, 2.87, 13.13], [1.47, 3.96, 13.56], [3.29, 7.72, 13.75], [2.85, 4.06, 13.76], [0.98, 6.39, 14.13], [1.16, 12.95, 14.13], [2.85, 8.72, 14.5], [3.29, 5.05, 14.51], [1.47, 8.81, 14.7], [0.72, 9.9, 15.12], [3.61, 9.68, 15.15], [3.13, 0.26, 15.44], [1.15, 11.09, 15.52], [0.67, 1.67, 15.8], [3.56, 1.45, 15.83], [2.81, 2.54, 16.26], [0.99, 6.3, 16.45], [1.42, 2.64, 16.46], [3.3, 4.97, 16.83], [3.11, 11.53, 16.83], [1.42, 7.3, 17.2], [0.99, 3.64, 17.21], [2.81, 7.39, 17.4], [3.56, 8.48, 17.82], [0.67, 8.27, 17.86], [1.15, 11.97, 18.14], [3.13, 9.67, 18.22], [3.61, 0.25, 18.5], [0.72, 0.03, 18.54], [1.47, 1.12, 18.96], [3.29, 4.88, 19.15], [2.85, 1.22, 19.16], [0.98, 3.55, 19.53], [1.16, 10.11, 19.53], [2.85, 5.88, 19.9], [3.29, 2.22, 19.91], [1.47, 5.97, 20.1], [0.72, 7.06, 20.52], [3.61, 6.85, 20.56], [3.1, 10.51, 20.92], [1.15, 8.24, 20.94], [0.66, 11.92, 21.17], [3.55, 11.72, 21.21], [2.79, 12.84, 21.52], [0.96, 3.49, 21.84], [1.42, 12.92, 21.78], [3.28, 2.11, 22.19], [3.05, 8.68, 22.3], [1.39, 4.51, 22.55], [1.0, 0.78, 22.54], [2.77, 4.64, 22.74], [3.53, 5.67, 23.26], [0.63, 5.51, 23.16], [1.02, 9.04, 23.65], [3.12, 6.8, 23.85], [3.45, 10.35, 24.16], [0.56, 10.17, 24.17], [1.31, 11.21, 24.72], [3.5, 2.18, 24.39], [2.7, 11.45, 24.57], [0.88, 0.6, 24.87], [1.07, 7.14, 24.92], [2.95, 2.82, 25.39], [3.1, 12.67, 24.79], [1.57, 2.88, 25.48], [0.75, 3.83, 25.99], [3.72, 3.45, 26.39], [1.14, 5.12, 26.01], [3.46, 2.91, 40.54], [1.32, 2.89, 40.27], [1.33, 4.88, 39.94], [3.46, 4.8, 39.56], [1.32, 6.72, 38.99], [3.46, 6.83, 39.13], [3.46, 2.26, 38.42], [1.32, 2.32, 38.32], [3.46, 4.21, 37.68], [1.32, 6.21, 37.02], [3.46, 6.15, 36.92], [3.47, 1.62, 36.31], [1.33, 1.7, 36.23], [3.46, 3.64, 35.67], [1.32, 3.68, 35.48], [1.33, 5.76, 34.95], [3.46, 5.67, 34.78], [1.32, 1.06, 34.18], [3.46, 3.01, 33.58], [1.32, 2.92, 33.41], [1.33, 4.98, 32.89], [3.46, 5.02, 32.69], [1.32, 6.98, 32.19], [3.46, 7.03, 32.1], [3.46, 2.48, 31.44], [1.32, 2.38, 31.28], [3.46, 4.39, 30.69], [1.32, 6.39, 30.0], [3.45, 6.31, 30.01], [3.46, 1.77, 29.36], [1.33, 1.83, 29.05], [3.46, 3.8, 28.75], [1.33, 3.79, 28.53], [1.32, 5.77, 27.94], [3.44, 5.73, 27.96], [1.31, 1.0, 27.38], [3.46, 9.47, 40.54], [1.32, 9.45, 40.27], [1.33, 11.45, 39.94], [3.46, 11.37, 39.56], [1.32, 0.16, 38.99], [3.46, 0.27, 39.13], [3.46, 8.83, 38.42], [1.32, 8.88, 38.32], [3.46, 10.77, 37.68], [1.32, 12.77, 37.02], [3.46, 12.71, 36.92], [3.47, 8.19, 36.31], [1.33, 8.27, 36.23], [3.46, 10.2, 35.67], [1.32, 10.24, 35.48], [1.33, 12.33, 34.95], [3.46, 12.23, 34.78], [1.32, 7.62, 34.18], [3.46, 9.57, 33.58], [1.32, 9.48, 33.41], [1.33, 11.54, 32.89], [3.46, 11.6, 32.73], [1.33, 0.43, 32.21], [3.46, 0.46, 32.04], [3.46, 9.03, 31.47], [1.32, 8.95, 31.3], [3.47, 10.96, 30.74], [1.33, 12.97, 29.98], [3.47, 12.86, 29.97], [3.46, 8.33, 29.41], [1.32, 8.4, 29.08], [3.47, 10.37, 28.87], [1.33, 10.31, 28.51], [1.35, 12.28, 28.04], [3.48, 12.17, 27.85], [1.31, 7.65, 27.34]], "largest_force_eV_per_A": 0.058}, "notes_on_the_results": {"warnings": ["CaB₂O₄'s bare levels, and so the dipole, are those of its partly filled plane, and may be far from a real surface's. So may the line-up, where the crystals hardly bond."]}, "run_times": ["structure search with the learned potential PET-MAD and D3 (170 atoms): 630 s on 16 vCPUs (AMD EPYC).", "r²SCAN+rVV10 potentials and edges of a bulk crystal in our DFT code (28 atoms): 9 s on 16 vCPUs (AMD EPYC).", "HSE06 band edges of a bulk crystal in our DFT code (28 atoms): 10 s on 60 vCPUs (AMD EPYC).", "r²SCAN+rVV10 relaxation of a slab in our DFT code, 5 runs (72 to 170 atoms): 84 to 1,215 s each on 16 vCPUs (AMD EPYC, Intel Xeon).", "r²SCAN+rVV10 single point of a slab in our DFT code, 2 runs (170 atoms): 206 to 265 s each on 60 vCPUs (Intel Xeon).", "r²SCAN+rVV10 single point of a slab in our DFT code, 3 runs (72 to 98 atoms): 103 to 269 s each on 16 vCPUs (Intel Xeon)."]}